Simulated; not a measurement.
{"formula": "YBiO3", "space_group": "C2/c", "property": "effective masses", "method": {"name": "r²SCAN without spin–orbit coupling or phonons, as the bare bands' conductivity masses, averaged over each edge's carriers at 300 K", "program": "The DFT code and BoltzTraP2 26.3.1"}, "notes": ["A carrier's mass is the harmonic mean over directions.", "The distance to the next band is the least at one k-point, among the states within 0.1 eV of the edge.", "Spin–orbit coupling on its heavy atoms can change the masses markedly.", "Coordinates of k are in the reciprocal axes of the conventional cell.", "The remaining notes are on the crystal's structure and ground state.", "With spin–orbit coupling a gap in r²SCAN is usually too narrow, so it needn't be nearer the real one than the gap without."], "caution": "Some of these results are doubtful; see the notes after them.", "structure": {"cell": {"a": 10.43, "b": 6.217, "c": 10.649, "beta": 108.51}, "sites": [["Y", "4c", 0.25, 0.25, 0], ["Y", "4e", 0, 0.2505, 0.25], ["Bi", "8f", 0.1363, 0.1623, 0.6357], ["O", "8f", 0.0765, 0.1672, 0.0787], ["O", "8f", 0.1492, 0.0371, 0.8253], ["O", "8f", 0.1709, 0.4577, 0.367]], "relaxed_in": "r²SCAN", "starting_structure": "a guess, made by putting other elements into another crystal's structure, and relaxing or resizing it with learned potentials"}, "values": {"electron_mass_mₑ": 0.69, "electron_masses_by_direction_mₑ": {"at 10° from [10−1]": 0.49, "along b": 0.77, "at 9° from [101]": 0.99}, "electron_density_of_states_mass_mₑ": 0.7, "effective_density_of_conduction_states_at_300_K_per_cm3": 1.5e+19, "conduction_bottom_at": "zone-boundary point k = (1, 0, 0)", "distance_to_the_next_conduction_band_eV": 0.48, "hole_mass_mₑ": 5.6, "hole_masses_by_direction_mₑ": {"at 15° from the normal to the bc plane": 3.6, "along b": 6.6, "at 15° from c": 8.9}, "hole_density_of_states_mass_mₑ": 11, "effective_density_of_valence_states_at_300_K_per_cm3": 8.8e+20, "valence_top_at": "near k = (0.31, 0.54, −0.43)", "distance_to_the_next_valence_band_eV": 0.0}, "ground_state": {"method": "r²SCAN", "program": "dft", "energy_above_hull_meV_per_atom": 51, "magnetic_order": "none"}, "notes_on_the_results": {"notes": ["HSE06 puts the valence top at zone-boundary point k = (0.5, 0.5, −0.5), so the holes' masses may differ from these.", "The remaining notes are on the crystal's structure and ground state.", "Only estimates put some other structures of this formula higher, so one may still be lower. They rest on stored DFT results in the DFT code's r²SCAN+D4, shifted by a fit to the scale of the DFT code's r²SCAN. Only the shift depends on structures that a learned potential relaxed.", "Without spin–orbit coupling, a wide gap in r²SCAN of an oxide of Bi is typically within about 10% of the measured edge of absorption."], "on_the_method": {"known_error": "We have no test on bands as narrow as its holes', whose masses depend strongly on the functional, and whose real carriers often hop as small polarons."}}, "run_times": {"this_property": ["r²SCAN single point with band energies, 5 runs (20 atoms, 30 k-points): from 13 s (bands at 57 k-points) to 30 s (bands at 320 k-points) on 16 vCPUs (AMD EPYC), summing to 2.0 min.", "r²SCAN single point with band energies (20 atoms, 30 k-points, bands at 1 k-point): 10 s on 4 vCPUs (AMD EPYC).", "BoltzTraP2, band interpolation and Boltzmann transport (20 atoms, 8 bands, 570 irreducible k-points): 6 s on 4 vCPUs (Intel Xeon).", "Together these used 33 vCPU-minutes."]}}